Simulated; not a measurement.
{"property": "energy of slip along a plane", "host": "RhAl", "host_structure": "B2", "slip": "slip by 1/2[1 -1 1] on (1 1 0)", "condition": "−2% of biaxial strain", "series": ["The slip by 1/2[1 -1 1] on (1 1 0) in B2 RhAl, by biaxial strain"], "definition": "It's the generalised stacking-fault energy: the excess over the perfect crystal, for each unit of area, as the crystal above a plane slips on that below. Its highest value is the unstable fault energy, and isn't a dislocation's Peierls barrier. On the straight path the atoms and the cell relax only along the normal. No atom relaxes along the vector, and the plane keeps its smallest cell, so a lower route may exist. The strain lies in the fault's plane, and the crystal is free along the normal.", "method": "r²SCAN, with plane waves and PAW, in a leaning periodic cell of 20 atoms with no vacuum, and one slip plane in its 21 Å. The learned potential PET-MAD mapped 99 shifts, up to 0.9 Å to either side of the straight path, in the unstrained neutral crystal. It found no route over 4% lower, and r²SCAN's top fell by under 2% when it was shaken and freed sideways. The plane waves faded out smoothly about a cutoff of 450 eV, with Gaussian smearing of 0.2 eV, and energies are taken to zero width. It was relaxed on 11×8×2 (generalised) k-points, and its energy is on 19×14×2 (generalised). The DFT code's search for lower electronic states ran on each final structure, and included magnetic ones. PBEsol, RPBE and LDA repeated the highest points and the end as single points on r²SCAN's structures, at 360, 360 and 360 eV. The structures were scaled by 0.998 for PBEsol, 1.014 for RPBE and 0.990 for LDA, which brings the pure host to that functional's own volume. There is no spin–orbit coupling, and no vibration or temperature. Neighbours are listed out to 3.15 Å, or to 1.22 times the nearest one's distance if that is more.", "known_errors": "The energy of slip hasn't been checked against measurements. Cells half as long again moved six curves' tops by 0.3% on average. A search on a wider grid, with about four times the points, found no lower unbroken path for any of 20 curves drawn at random. The effect of strain or of carriers hasn't been checked against measurements.", "geometry_r2SCAN": {"vector_in_the_printed_cells_ang": [-1.46, -2.064, 0.0], "its_length_ang": 2.528, "gap_between_the_atomic_planes_ang": 2.137}, "straight_path": {"highest_energy_mJ_per_m2": {"r2SCAN": 1190, "PBEsol": 1149, "RPBE": 1016, "LDA": 1187}, "agreement": "The methods agree on the sign. They span 174, or 15% of their mean size.", "its_share_of_the_vector": 1.0, "remark": "The energy rises to the end, so no barrier holds the fault there.", "steepest_slope_r2SCAN_GPa": 12.5, "curve_r2SCAN": {"share_of_the_vector": [0.1, 0.2, 0.3, 0.4, 0.5, 0.6, 0.7, 0.8, 0.9, 1.0], "energy_mJ_per_m2": [152, 455, 726, 925, 1045, 1110, 1146, 1170, 1185, 1190], "restoring_stress_GPa": [10.48, 12.16, 9.71, 6.49, 3.61, 1.84, 1.02, 0.67, 0.37, 0.0], "expansion_along_the_normal_ang": [0.03, 0.09, 0.16, 0.21, 0.25, 0.27, 0.28, 0.29, 0.3, 0.3], "shortest_distance_across_the_plane_ang": ["Rh–Al 2.54", "Al–Rh 2.55", "Rh–Al 2.60", "Al–Rh 2.65", "Al–Al 2.65", "Al–Al 2.64", "Al–Al 2.65", "Al–Al 2.68", "Al–Al 2.73", "Al–Al 2.80"]}, "at_the_highest_point_r2SCAN": {"on_the_coarser_mesh_mJ_per_m2": 1195, "nearest_inequivalent_atoms": [{"element": "Al", "height_ang": -3.35, "neighbours_ang": "2 Rh at 2.515, 4 Rh at 2.530, 2 Rh at 2.634, 2 Al at 2.919, 2 Al at 2.958, 2 Al at 2.997", "bader_charge_e": 2.19}, {"element": "Rh", "height_ang": -1.3, "neighbours_ang": "2 Al at 2.515, 4 Al at 2.529, 2 Rh at 2.919, 2 Rh at 2.925, 2 Rh at 2.970", "bader_charge_e": -2.08}, {"element": "Al", "height_ang": 1.16, "neighbours_ang": "4 Rh at 2.529, 2 Rh at 2.645, 2 Al at 2.804, 2 Al at 2.919, 2 Al at 2.958", "bader_charge_e": 1.86}, {"element": "Rh", "height_ang": 1.23, "neighbours_ang": "2 Al at 2.515, 4 Al at 2.529, 2 Rh at 2.919, 2 Rh at 2.925, 2 Rh at 2.970", "bader_charge_e": -2.08}, {"element": "Al", "height_ang": 3.28, "neighbours_ang": "2 Rh at 2.515, 4 Rh at 2.530, 2 Rh at 2.634, 2 Al at 2.919, 2 Al at 2.958, 2 Al at 2.997", "bader_charge_e": 2.19}, {"element": "Rh", "height_ang": 3.37, "neighbours_ang": "4 Al at 2.530, 2 Al at 2.546, 2 Al at 2.645, 2 Rh at 2.919, 2 Rh at 2.948, 2 Rh at 2.970", "bader_charge_e": -2.08}], "cell_ang": [[2.919, 0.0, 0.0], [0.0, 4.128, 0.0], [-1.46, -2.064, 21.667]], "atoms_ang": ["Rh 0.000 0.000 0.917", "Al 1.460 2.064 0.920", "Rh 0.000 2.064 3.045", "Al 1.460 0.000 3.063", "Rh 0.000 0.000 5.176", "Al 1.460 2.064 5.196", "Rh 0.000 2.064 7.281", "Al 1.460 0.000 7.369", "Rh 0.000 0.000 9.417", "Al 1.460 2.064 9.488", "Rh 1.460 0.000 11.952", "Al 0.000 2.064 11.882", "Rh 1.460 2.064 14.088", "Al 0.000 0.000 14.000", "Rh 1.460 0.000 16.193", "Al 0.000 2.064 16.173", "Rh 1.460 2.064 18.324", "Al 0.000 0.000 18.306", "Rh 1.460 0.000 20.453", "Al 0.000 2.064 20.450"]}}, "energy_at_the_straight_path's_end_mJ_per_m2": {"r2SCAN": 1190, "PBEsol": 1149, "RPBE": 1016, "LDA": 1187}, "perfect_crystal_r2SCAN": {"space_group": "Pm-3m (221)", "unstrained_cell_to_which_the_indices_refer": {"a_ang": 2.979, "b_ang": 2.979, "c_ang": 2.979, "alpha": 90.0, "beta": 90.0, "gamma": 90.0}, "bulk_modulus_at_fixed_shape_and_sites_GPa": 213, "stress_xx_yy_zz_GPa_tension_positive": [-8.9, -9.4, 0.0], "atoms": [{"element": "Rh", "neighbours_ang": "4 Al at 2.528, 4 Al at 2.588, 2 Rh at 2.919, 4 Rh at 2.971", "bader_charge_e": -2.18}, {"element": "Al", "neighbours_ang": "4 Rh at 2.528, 4 Rh at 2.588, 2 Al at 2.919, 4 Al at 2.971", "bader_charge_e": 2.18}]}, "run_times": ["r²SCAN relaxation of the perfect crystal, in the DFT code (2 atoms): 13 s on 8 vCPUs (AMD EPYC).", "a search of paths of slip on the learned potential PET-MAD (12 atoms): 23 s on 16 vCPUs (AMD EPYC).", "r²SCAN single points of the perfect crystal, in the DFT code (20 atoms): 69 s on 8 vCPUs (AMD EPYC).", "r²SCAN relaxations and single points along a slip, in the DFT code, 2 runs (20 atoms): 357 to 3,302 s each on 16 vCPUs (Intel Xeon, Intel Xeon 6975P-C).", "PBEsol search for the perfect crystal's volume, in the DFT code (2 atoms): 5 s on 8 vCPUs (AMD EPYC).", "PBEsol single points on r²SCAN's structures, in the DFT code (20 atoms): 120 s on 16 vCPUs (Intel Xeon).", "RPBE search for the perfect crystal's volume, in the DFT code (2 atoms): 7 s on 8 vCPUs (AMD EPYC).", "RPBE single points on r²SCAN's structures, in the DFT code (20 atoms): 143 s on 16 vCPUs (Intel Xeon).", "LDA search for the perfect crystal's volume, in the DFT code (2 atoms): 5 s on 8 vCPUs (AMD EPYC).", "LDA single points on r²SCAN's structures, in the DFT code (20 atoms): 205 s on 16 vCPUs (AMD EPYC)."]}